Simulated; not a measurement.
{"material": "perovskite CaTiO₃ with 4 Ba for Ca and 4 Zr for Ti in 8 formula units, with its cations in a quasi-random order, stress-free", "wanted": "its energy against competing phases", "series": ["perovskite ATiO₃ with 4 Ba for A and 4 Zr for Ti in 8 formula units, with its cations in a quasi-random order, stress-free: A changes", "perovskite CaTiO₃ with 4 M for Ca and 4 Zr for Ti in 8 formula units, with its cations in a quasi-random order, stress-free: M changes", "perovskite CaTiO₃ with n times 1 Ba for Ca and 1 Zr for Ti, with its cations in a quasi-random order, stress-free: the share changes", "perovskite CaTiO₃ with 4 Ba for Ca and 4 M for Ti in 8 formula units, with its cations in a quasi-random order, stress-free: M changes", "perovskite CaTiO₃ with 4 Ba for Ca in 8 formula units, made neutral, with its cations in a quasi-random order, stress-free: what makes it neutral changes"], "method": "Plane-wave PAW DFT in VASP 6.6.1 (a patched build, r10), at 0 K and without spin, in a neutral periodic cell, Ca₄Ba₄Ti₄Zr₄O₂₄. It has a cutoff of 600 eV, mostly the GW potentials, a correction for Pulay stress, and 8 k-points, moved a quarter of a step off Γ. Its cations' order is the one in that cell whose pair correlations are nearest to a random alloy's. The learned potential PET-MAD searched for distortions from 34 shaken starts, and PBEsol relaxed its lowest 3 minima and went on from the lowest. As the cell repeats, its added Ba and Zr atoms form an endless network of sites under 4 Å apart. Each functional relaxed the atoms and the lattice itself, and went on downhill wherever a vibration at Γ was unstable, alone or with a strain, whose stiffness was taken from the learned potential. So only distortions with this cell's period were tried. Each other phase has its own search and relaxations, in a cell and on a k-mesh of its own. HSE06's energies are for the r²SCAN+rVV10 structures, as PBEsol's on a fine k-mesh plus the hybrid's change from it on a coarse one.", "definitions": "A formula unit is that of the undoped host, CaTiO₃, with its share of any added or missing atoms. Energies have no zero-point or thermal part, and no surfaces. A cell's framework is the bonds of the cations on Ti's sites, up to 1.3 times each one's mean length. The cell counts as its phase while it keeps most of the ideal framework's bonds, gains few others, and keeps roughly its shape, so it may be tilted, distorted, or rebuilt around a dopant. Coordinations are Hoppe's effective ones. Other compounds of these elements, which weren't tried, may lie lower.", "known_errors": ["These energies have no check against measurements for such oxides.", "In four cases, finer k-meshes moved these energies by up to 1.5 meV per formula unit (6% of that difference), and HSE06's by up to 4 meV (1% of that one).", "A doped cell is one arrangement, and not an average over them. So the arrangement, and the cell's shape, can decide the sign of a change, and of a trend with the share.", "The learned potential slightly favours polar forms. Of the first 135 cells that were searched again from another seed, two ended lower, by 1 and 4 meV per formula unit. "], "a_formula_unit_could_split_into": {"perovskite CaTiO₃": 0.5, "perovskite BaZrO₃": 0.5}, "its energy over the compounds into which it could split, in meV per formula unit": {"r²SCAN+rVV10": 290.8, "PBEsol": 241.6, "LDA": 268.5, "HSE06": 271.1, "methods_agree_on_the_sign": "yes"}, "each_phase_in_r²SCAN+rVV10": {"perovskite": {"space_group": "P1", "a_b_c_A": [4.083, 4.014, 3.981], "volume_per_formula_unit_A3": 65.25, "mean_bond_A_and_coordination": {"Ca": [2.526, 7.4], "Ba": [2.812, 10.4], "Ti": [1.934, 4.9], "Zr": [2.083, 5.8]}, "framework's_bonds": {"ideal": 48, "lost": 0, "new": 0}, "largest_shift_from_an_ideal_site_A": 0.62, "HSE06_gap_eV": 4.14}, "perovskite CaTiO₃": {"space_group": "Pnma", "a_b_c_A": [3.813, 3.813, 3.802], "volume_per_formula_unit_A3": 55.25, "mean_bond_A_and_coordination": {"Ca": [2.462, 7.7], "Ti": [1.953, 6.0]}, "framework's_bonds": {"ideal": 24, "lost": 0, "new": 0}, "largest_shift_from_an_ideal_site_A": 0.44, "HSE06_gap_eV": 3.97}, "perovskite BaZrO₃": {"space_group": "I4/mcm", "a_b_c_A": [4.192, 4.197, 4.192], "volume_per_formula_unit_A3": 73.77, "mean_bond_A_and_coordination": {"Ba": [2.96, 11.9], "Zr": [2.098, 6.0]}, "framework's_bonds": {"ideal": 24, "lost": 0, "new": 0}, "largest_shift_from_an_ideal_site_A": 0.1, "HSE06_gap_eV": 4.75}}, "run_times": ["a search with the learned potential PET-MAD, 3 runs (20 to 40 atoms): 70 to 254 s each on 16 vCPUs (AMD EPYC, Intel Xeon).", "PBEsol relaxation in VASP, 4 runs (40 atoms): 320 to 998 s each on 32 vCPUs (AMD EPYC, Intel Xeon).", "PBEsol forces on displaced atoms in VASP, 13 runs (40 atoms): 1,517 to 2,869 s each on 32 vCPUs (AMD EPYC, Intel Xeon).", "r²SCAN+rVV10 relaxation in VASP, 2 runs (40 atoms): 735 to 1,354 s each on 32 vCPUs (AMD EPYC).", "PBEsol permittivity and Born charges by perturbation theory in VASP, 2 runs (40 atoms): 1,527 to 2,935 s each on 32 vCPUs (AMD EPYC, Intel Xeon).", "r²SCAN+rVV10 forces on displaced atoms in VASP, 10 runs (40 atoms): 828 to 1,674 s each on 32 vCPUs (AMD EPYC, Intel Xeon).", "r²SCAN+rVV10 relaxation under constant forces in VASP, 6 runs (40 atoms): 1,242 to 2,458 s each on 32 vCPUs (AMD EPYC, Intel Xeon).", "r²SCAN+rVV10 levels on a fine mesh in VASP (40 atoms): 1,031 s on 32 vCPUs (AMD EPYC).", "PBEsol relaxation under constant forces in VASP, 3 runs (40 atoms): 319 to 1,256 s each on 32 vCPUs (AMD EPYC).", "PBEsol levels on a fine mesh in VASP, 2 runs (40 atoms): 411 to 643 s each on 32 vCPUs (AMD EPYC, Intel Xeon).", "LDA relaxation in VASP (40 atoms): 720 s on 32 vCPUs (AMD EPYC).", "LDA forces on displaced atoms in VASP, 4 runs (40 atoms): 341 to 1,427 s each on 32 vCPUs (AMD EPYC, Intel Xeon).", "LDA permittivity and Born charges by perturbation theory in VASP (40 atoms): 1,245 s on 32 vCPUs (AMD EPYC).", "LDA relaxation under constant forces in VASP, 2 runs (40 atoms): 739 to 912 s each on 32 vCPUs (AMD EPYC, Intel Xeon).", "LDA levels on a fine mesh in VASP (40 atoms): 440 s on 32 vCPUs (Intel Xeon).", "HSE06 single point in VASP, 3 runs (20 to 40 atoms): 317 to 870 s each on 32 vCPUs (AMD EPYC).", "dielectric-dependent hybrid single point in VASP (40 atoms): 846 s on 32 vCPUs (AMD EPYC).", "PBEsol relaxation in VASP, 6 runs (20 atoms): 103 to 1,376 s each on 16 vCPUs (AMD EPYC, Intel Xeon).", "PBEsol forces on displaced atoms in VASP, 3 runs (20 atoms): 582 to 1,087 s each on 16 vCPUs (AMD EPYC).", "r²SCAN+rVV10 relaxation in VASP, 3 runs (20 atoms): 630 to 1,271 s each on 16 vCPUs (AMD EPYC, Intel Xeon).", "PBEsol permittivity and Born charges by perturbation theory in VASP, 2 runs (20 atoms): 784 to 872 s each on 16 vCPUs (AMD EPYC).", "r²SCAN+rVV10 forces on displaced atoms in VASP, 5 runs (20 atoms): 498 to 1,099 s each on 16 vCPUs (AMD EPYC, Intel Xeon).", "LDA relaxation in VASP, 2 runs (20 atoms): 141 to 296 s each on 16 vCPUs (AMD EPYC).", "LDA forces on displaced atoms in VASP, 3 runs (20 atoms): 151 to 623 s each on 16 vCPUs (AMD EPYC).", "PBEsol levels on a fine mesh in VASP, 2 runs (20 atoms): 107 to 147 s each on 16 vCPUs (Intel Xeon)."]}